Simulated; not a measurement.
{"material": "I4₁/a SrZnF₄(112) on P-1 Bi₄O₇(010)", "family": "junctions of semiconductors and insulators", "design": {"substrate": "Bi4O7", "film": "SrZnF4", "fit": 1}, "method": "One abrupt interface between two stoichiometric slabs in vacuum, at 0 K, with the film strained to the substrate. Indices are on the axes of each space group's standard setting. Each crystal was relaxed beforehand in r²SCAN+rVV10 in VASP. The learned potential PET-MAD ranked its faces and endings, and with D3 chose the arrangement, and but for magnetic metals and some other magnets set the film's thinning and inner displacements and each slab's far face, which DFT holds as they are. r²SCAN+rVV10 in our DFT code (PAW, 480 eV, dipole correction) relaxed up to 6 Å on each side of the interface, and the same atoms of each slab alone, for up to three pairs of endings. The values are those of the pair with the highest work of separation less the cost of its two cuts, which is the potential's less what the bare slabs gain in DFT. Band edges are those of the unstrained bulk crystals in HSE06, plus any spin–orbit shift from r²SCAN in VASP, lined up by the atoms' potentials in each slab's middle, and followed to the interface along any field there.", "check_against_measurements": {"summary": "The valence offsets were compared with published measurements on 103 pairs, whatever face was measured, and the conduction offsets on 40, many of them derived from measured gaps. They were 0.91 and 0.93 eV off (root mean square). Half of the valence offsets were within 0.38 eV, but 19 missed by over 1 eV, and the worst by 3.9 eV. Sorted afterwards, those with a face that is said to be made neutral by a partly filled plane, or with a warning of a field, did no better than predicting no change, and those with a gap of over 6 eV were about 1.2 eV off. The work and the dipole are unchecked. About a fifth of the library was added after this comparison: most of its magnets, ordered alloys and semimetals, every crystal of over 24 atoms, and those with Pr, Nd or a noble gas.", "properties": {"valence offset": {"bar": "missed, with a mean error in a change of 0.92 eV, against a bar of 0.35 and 1.76 for predicting no change", "least_change_taken_as_resolved": "0.95 eV"}, "conduction offset": {"bar": "missed, with a mean error in a change of 0.70 eV, against a bar of 0.35 and 1.42 for predicting no change", "least_change_taken_as_resolved": "0.95 eV"}}}, "known_limit": "Our DFT code often warns that a k-mesh, which is shifted off Γ, lacks the crystal's symmetry. For 107 bulk crystals with that warning, the HSE06 gaps were within 0.1 eV of VASP's. Its effect on the slabs is untested.", "warnings": ["Nothing tests how far the two crystals would react in time, or whether this interface could be grown. Other faces, endings or oxygen contents can give very different values."], "caution": "Some of these results are doubtful; see the notes after them.", "substrate": {"formula": "Bi4O7", "space_group": "P-1", "lattice_lengths_A": [6.724, 6.945, 7.801], "face": "(010)", "cells_in_the_ending": 1, "outer_planes_before_relaxing": "Bi₂, O₂ at 1.0 Å, O₂ at 1.3 Å, O₃ at 2.9 Å (the cut goes through a plane of Bi₄, and leaves it partly filled, with Bi₂)", "on_the_relaxed_bare_face": "each element's outermost atom lies at a depth of 0.0 Å for Bi and 0.8 Å for O", "hse06_gap_eV": 2.09, "r2scan_rvv10_gap_without_spin_orbit_coupling_eV": 1.45, "spin_orbit_coupling_included": true, "bare_ionisation_energy_eV": 4.87, "bare_electron_affinity_eV": 2.78}, "film": {"formula": "SrZnF4", "space_group": "I4_1/a", "lattice_lengths_A": [5.427, 5.427, 11.55], "face": "(112)", "cells_in_the_ending": 1, "outer_planes_before_relaxing": "F, F₂ at 0.5 Å, Sr₂Zn₂F at 1.2 Å, F at 1.6 Å", "on_the_relaxed_bare_face": "each element's outermost atom lies at a depth of 0.0 Å for F, 1.2 Å for Sr and 1.3 Å for Zn", "note": "The lattice lengths are the unstrained crystal's, and the bare levels the strained film's.", "hse06_gap_eV": 7.66, "r2scan_rvv10_gap_without_spin_orbit_coupling_eV": 5.89, "spin_orbit_coupling_included": true, "bare_ionisation_energy_eV": 10.21, "bare_electron_affinity_eV": 2.55}, "fit": "1 cell of SrZnF₄(112) on 1 of Bi₄O₇(010), with [11-1] along [100], in 52.4 Å² and 160 atoms; the film is strained by +1.8% and −3.2% in the plane and +0.8% along its normal", "values": {"valence_offset_eV": -4.86, "conduction_offset_eV": 0.71, "work_of_separation_J_per_m2": 0.49, "shortest_distance_across_A": 2.55, "interface_dipole_eV": 0.47, "alignment": "straddling (type I), with the lower conduction edge in Bi₄O₇ and the higher valence edge in Bi₄O₇"}, "standard_errors": {}, "definitions": {"valence_offset_eV": "The film's valence edge less the substrate's.", "conduction_offset_eV": "The film's conduction edge less the substrate's.", "work_of_separation_J_per_m2": "The energy to part the interface into two relaxed slabs, with the film still strained.", "shortest_distance_across_A": "The shortest distance between an atom of the substrate and one of the film.", "interface_dipole_eV": "How far joining raises the film's levels against the substrate's, from where a common vacuum level puts them."}, "search": ["the learned potential PET-MAD, with D3's dispersion, relaxed 32 placings of 2 pairs of endings, and has a work of separation of 0.58 J/m² for this one", "Bi₄O₇ ends, before relaxing and in one cell of its face, in Bi₂, O₂ at 1.0 Å, O₂ at 1.3 Å, O₃ at 2.9 Å (the cut goes through a plane of Bi₄, and leaves it partly filled, with Bi₂)", "SrZnF₄ ends, before relaxing and in one cell of its face, in F, F₂ at 0.5 Å, Sr₂Zn₂F at 1.2 Å, F at 1.6 Å"], "other_endings": ["in the same DFT with Bi₄O₇ ending in another arrangement of the same planes, which ranks 0.04 J/m² behind: valence offset −4.62 eV, conduction offset +0.94 eV, dipole +0.72 eV and work of separation 0.40 J/m², with a bare ionisation energy of 4.86 eV for Bi₄O₇ and F–Bi nearest across (its joined cell's furthest atom, of Bi, moved 0.83 Å)"], "bonding": "shortest distance across 2.55 Å (Sr–O, the film's atom first); contacts within 1.17 times their covalent radii and 0.7 Å of both atoms' shortest: Sr–O 1.9 per nm² at 2.55 Å", "structure": {"cell_A": [[6.724, 0.0, 0.0], [-0.148, 7.8, 0.0], [0.0, 0.0, 60.48]], "symbols": "Bi Bi O O O O O O O Bi Bi Bi Bi O O O O O O O Bi Bi Bi Bi O O O O O O O Bi Bi Bi Bi O O O O O O O Bi Bi Bi Bi O O O O O O O Bi Bi Bi Bi O O O O O O O Bi Bi Bi Bi O O O O O O O Bi Bi Bi Bi O O O O O O O Bi Bi F F F F Sr Sr Zn Zn F F F F F F F F Sr Sr Zn Zn F F F F F F F F Sr Sr Zn Zn F F F F F F F F Sr Sr Zn Zn F F F F F F F F Sr Sr Zn Zn F F F F F F F F Sr Sr Zn Zn F F F F", "substrate_atoms": 88, "positions_from_the_learned_potential_A": [[3.3, 3.6, 7.37], [3.48, 7.55, 7.82], [1.49, 3.56, 8.15], [1.53, 7.55, 8.23], [4.01, 5.3, 8.43], [4.08, 1.95, 8.48], [3.84, 7.51, 9.94], [6.39, 1.36, 10.15], [6.33, 5.86, 10.2], [0.89, 3.57, 10.32], [4.42, 1.68, 10.64], [4.35, 5.53, 10.59], [0.99, 7.56, 10.39], [2.36, 5.21, 10.88], [2.41, 1.96, 10.94], [5.02, 3.61, 11.09], [4.62, 1.3, 12.67], [4.54, 5.96, 12.61], [0.73, 3.4, 12.72], [0.77, 0.0, 12.96], [1.92, 5.63, 13.65], [5.54, 3.61, 13.69], [1.9, 1.75, 13.85], [5.37, 7.53, 13.88], [-0.06, 5.36, 14.58], [6.68, 1.96, 14.8], [2.71, 7.23, 14.92], [2.71, 4.07, 14.93], [2.37, 1.75, 16.41], [4.98, 3.38, 16.52], [5.03, 0.18, 16.7], [6.13, 5.58, 16.95], [2.94, 3.7, 17.0], [2.87, 7.6, 17.0], [6.48, 1.82, 17.04], [0.86, 7.23, 17.29], [0.91, 4.03, 17.47], [3.52, 5.65, 17.58], [3.17, 3.34, 19.06], [3.17, 0.18, 19.07], [5.94, 5.45, 19.19], [5.95, 2.05, 19.41], [0.37, 7.68, 20.11], [3.99, 5.66, 20.14], [0.35, 3.8, 20.3], [3.97, 1.78, 20.34], [5.12, 7.41, 21.03], [5.13, 4.0, 21.25], [1.32, 1.47, 21.38], [1.17, 6.12, 21.39], [0.82, 3.8, 22.87], [3.43, 5.43, 22.98], [3.48, 2.23, 23.16], [4.58, 7.63, 23.4], [1.4, 5.75, 23.45], [1.47, 1.85, 23.45], [4.94, 3.87, 23.5], [6.19, 1.48, 23.74], [6.09, 6.07, 23.92], [1.98, 7.7, 24.03], [1.63, 5.38, 25.51], [1.63, 2.23, 25.52], [4.39, 7.5, 25.65], [4.4, 4.1, 25.86], [5.7, 1.92, 26.56], [2.45, 7.71, 26.6], [5.53, 5.85, 26.75], [2.43, 3.83, 26.79], [3.73, 1.68, 27.58], [3.61, 6.05, 27.69], [6.58, 3.51, 27.76], [6.62, 0.34, 27.73], [6.07, 5.83, 29.24], [1.98, 7.47, 29.43], [2.02, 4.24, 29.5], [3.37, 1.85, 30.11], [-0.04, 7.75, 29.76], [0.01, 3.92, 29.79], [3.48, 5.86, 30.08], [4.76, 3.55, 30.15], [4.85, 0.28, 30.25], [0.6, 1.94, 30.35], [0.26, 7.44, 31.84], [0.29, 4.19, 31.88], [2.72, 1.85, 32.42], [2.91, 5.9, 32.22], [0.68, 1.91, 32.57], [1.09, 5.84, 33.01], [4.58, 6.9, 53.11], [0.85, 4.01, 52.18], [4.9, 2.27, 52.55], [0.87, 0.76, 52.17], [3.36, 0.53, 51.91], [6.36, 6.26, 51.81], [2.68, 4.41, 51.2], [6.59, 2.36, 51.78], [2.09, 6.2, 51.43], [4.58, 4.76, 50.95], [2.62, 2.56, 50.76], [5.28, 0.12, 50.42], [6.53, 2.71, 49.87], [2.69, 0.08, 49.26], [0.06, 5.88, 49.37], [2.6, 4.6, 49.01], [5.11, 4.26, 48.59], [1.75, 2.24, 48.5], [5.03, 0.34, 48.54], [1.73, 6.31, 48.54], [4.2, 2.03, 48.16], [0.08, 0.6, 47.75], [4.35, 6.46, 47.72], [0.37, 3.87, 47.24], [1.69, 6.47, 46.63], [4.44, 3.88, 46.15], [2.13, 1.93, 46.12], [4.79, 0.62, 45.63], [0.47, 0.31, 45.33], [3.72, 6.13, 45.32], [0.36, 4.18, 45.34], [3.84, 2.26, 45.3], [6.13, 5.82, 45.03], [2.07, 4.5, 44.53], [6.48, 2.56, 44.5], [2.36, 7.77, 44.02], [3.82, 2.57, 43.41], [6.42, 7.78, 42.93], [4.11, 5.83, 42.9], [0.05, 4.52, 42.4], [2.46, 4.21, 42.11], [5.86, 2.23, 42.1], [2.49, 0.28, 42.12], [5.82, 6.16, 42.08], [1.54, 1.92, 41.81], [4.2, 0.6, 41.31], [1.74, 6.46, 41.28], [4.49, 3.87, 40.79], [5.81, 6.47, 40.19], [2.01, 3.86, 39.57], [6.31, 1.96, 39.64], [2.18, 0.53, 39.22], [4.59, 0.35, 38.92], [1.09, 6.1, 38.89], [4.32, 4.05, 38.92], [1.32, 2.2, 38.8], [3.6, 5.79, 38.28], [6.1, 4.45, 38.2], [3.81, 2.48, 37.97], [6.43, 7.69, 37.62], [1.16, 2.33, 36.89], [3.74, 0.06, 36.5], [1.54, 5.69, 36.44], [3.97, 4.2, 35.75], [6.43, 4.06, 35.88], [3.1, 2.0, 35.12], [6.46, 0.21, 35.76], [3.47, 5.99, 36.16], [5.57, 1.82, 35.19], [1.31, 0.37, 34.7], [5.43, 6.32, 35.37], [1.39, 3.52, 34.36]], "relaxed_positions_A": [[3.3, 3.6, 7.37], [3.48, 7.55, 7.82], [1.49, 3.56, 8.15], [1.53, 7.55, 8.23], [4.01, 5.3, 8.43], [4.08, 1.95, 8.48], [3.84, 7.51, 9.94], [6.39, 1.36, 10.15], [6.33, 5.86, 10.2], [0.89, 3.57, 10.32], [4.42, 1.68, 10.64], [4.35, 5.53, 10.59], [0.99, 7.56, 10.39], [2.36, 5.21, 10.88], [2.41, 1.96, 10.94], [5.02, 3.61, 11.09], [4.62, 1.3, 12.67], [4.54, 5.96, 12.61], [0.73, 3.4, 12.72], [0.77, 0.0, 12.96], [1.92, 5.63, 13.65], [5.54, 3.61, 13.69], [1.9, 1.75, 13.85], [5.37, 7.53, 13.88], [-0.06, 5.36, 14.58], [6.68, 1.96, 14.8], [2.71, 7.23, 14.92], [2.71, 4.07, 14.93], [2.37, 1.75, 16.41], [4.98, 3.38, 16.52], [5.03, 0.18, 16.7], [6.13, 5.58, 16.95], [2.94, 3.7, 17.0], [2.87, 7.6, 17.0], [6.48, 1.82, 17.04], [0.86, 7.23, 17.29], [0.91, 4.03, 17.47], [3.52, 5.65, 17.58], [3.17, 3.34, 19.06], [3.17, 0.18, 19.07], [5.94, 5.45, 19.19], [5.95, 2.05, 19.41], [0.37, 7.68, 20.11], [3.99, 5.66, 20.14], [0.35, 3.8, 20.3], [3.97, 1.78, 20.34], [5.12, 7.41, 21.03], [5.13, 4.0, 21.25], [1.32, 1.47, 21.38], [1.17, 6.12, 21.39], [0.82, 3.8, 22.87], [3.43, 5.43, 22.98], [3.48, 2.23, 23.16], [4.58, 7.63, 23.4], [1.4, 5.75, 23.45], [1.47, 1.85, 23.45], [4.94, 3.87, 23.5], [6.19, 1.48, 23.74], [6.09, 6.07, 23.92], [1.98, 7.7, 24.03], [1.63, 5.38, 25.51], [1.63, 2.23, 25.52], [4.39, 7.5, 25.65], [4.4, 4.1, 25.86], [5.7, 1.92, 26.56], [2.45, 7.71, 26.6], [5.53, 5.85, 26.75], [2.43, 3.83, 26.79], [3.75, 1.65, 27.65], [3.62, 6.05, 27.71], [6.6, 3.5, 27.75], [6.62, 0.35, 27.73], [6.08, 5.83, 29.26], [1.99, 7.45, 29.41], [2.02, 4.28, 29.5], [3.4, 1.84, 30.02], [-0.03, 7.75, 29.75], [0.03, 3.92, 29.78], [3.48, 5.86, 30.08], [4.77, 3.52, 30.11], [4.88, 0.31, 30.26], [0.6, 1.93, 30.34], [0.29, 7.43, 31.82], [0.3, 4.18, 31.87], [2.69, 1.84, 32.5], [2.89, 5.87, 32.26], [0.67, 1.91, 32.54], [1.06, 5.83, 33.0], [4.58, 6.91, 53.14], [0.85, 4.02, 52.2], [4.89, 2.28, 52.57], [0.87, 0.77, 52.19], [3.35, 0.54, 51.93], [6.35, 6.27, 51.83], [2.68, 4.42, 51.22], [6.59, 2.37, 51.8], [2.09, 6.21, 51.45], [4.58, 4.77, 50.97], [2.61, 2.57, 50.78], [5.27, 0.13, 50.44], [6.52, 2.72, 49.89], [2.69, 0.09, 49.28], [0.06, 5.89, 49.39], [2.59, 4.61, 49.04], [5.1, 4.27, 48.61], [1.74, 2.25, 48.52], [5.02, 0.34, 48.56], [1.72, 6.32, 48.57], [4.2, 2.04, 48.18], [0.08, 0.61, 47.77], [4.34, 6.47, 47.74], [0.37, 3.88, 47.26], [1.68, 6.48, 46.65], [4.43, 3.88, 46.17], [2.12, 1.94, 46.14], [4.78, 0.63, 45.65], [0.47, 0.32, 45.35], [3.72, 6.14, 45.34], [0.35, 4.19, 45.37], [3.83, 2.27, 45.32], [6.13, 5.83, 45.05], [2.06, 4.51, 44.55], [6.47, 2.57, 44.52], [2.35, 7.78, 44.04], [3.82, 2.58, 43.43], [6.41, 7.78, 42.95], [4.11, 5.84, 42.92], [0.05, 4.53, 42.43], [2.45, 4.22, 42.13], [5.85, 2.24, 42.12], [2.48, 0.29, 42.14], [5.82, 6.17, 42.1], [1.53, 1.93, 41.83], [4.2, 0.61, 41.33], [1.74, 6.47, 41.3], [4.49, 3.88, 40.82], [5.8, 6.48, 40.21], [1.92, 3.9, 39.67], [6.32, 1.95, 39.68], [2.16, 0.54, 39.31], [4.57, 0.37, 38.92], [1.08, 6.12, 38.9], [4.34, 4.1, 38.93], [1.35, 2.22, 38.83], [3.57, 5.81, 38.36], [6.09, 4.48, 38.21], [3.7, 2.5, 38.15], [6.42, 7.7, 37.66], [1.14, 2.37, 36.94], [3.64, 0.07, 36.57], [1.51, 5.69, 36.48], [3.94, 4.17, 35.89], [6.41, 4.06, 35.88], [3.1, 2.0, 35.01], [6.47, 0.2, 35.78], [3.43, 5.99, 36.19], [5.53, 1.81, 35.31], [1.31, 0.35, 34.75], [5.35, 6.33, 35.46], [1.38, 3.52, 34.4]], "largest_force_eV_per_A": 0.071}, "notes_on_the_results": {"warnings": ["Bi₄O₇'s bare levels, and so the dipole, are those of its partly filled plane, and may be far from a real surface's. So may the line-up, where the crystals hardly bond."]}, "run_times": ["structure search with the learned potential PET-MAD and D3 (160 atoms): 484 s on 16 vCPUs (AMD EPYC).", "r²SCAN+rVV10 potentials and edges of a bulk crystal in our DFT code, 2 runs (12 to 22 atoms): 9 to 11 s each on 16 vCPUs (AMD EPYC, Intel Xeon).", "HSE06 band edges of a bulk crystal in our DFT code (22 atoms): 31 s on 60 vCPUs (AMD EPYC).", "HSE06 band edges of a bulk crystal in our DFT code (12 atoms): 19 s on 16 vCPUs (AMD EPYC).", "r²SCAN+rVV10 relaxation of a slab in our DFT code, 5 runs (72 to 160 atoms): 30 to 821 s each on 16 vCPUs (Intel Xeon).", "r²SCAN+rVV10 single point of a slab in our DFT code, 5 runs (72 to 160 atoms): 65 to 815 s each on 16 vCPUs (AMD EPYC, Intel Xeon)."]}